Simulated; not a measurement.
{"formula": "LaRh5", "space_group": "Imma", "property": "orbital make-up of the electronic states", "method": {"name": "r²SCAN, with Löwdin's projections of the states", "program": "our DFT code", "known_error": "In our tests on 61 crystals, our DFT code and VASP agreed within 0.05 eV on a centre and 1 point on a share nine times in ten, but another choice of orbitals often changes a share by 10 to 60% of itself, and typically moves a centre by 0.1 eV, or by 0.3 for an early metal's d and 0.7 for a metal's p."}, "notes": ["Our DFT code projects the states on free atoms' orbitals, made orthogonal by Löwdin's method, and our own script averages over energy, so counts and shares are approximate.", "A shell's centre is the mean energy of the middle 80% of its filled states, over all its element's atoms, and its marks are the means around their 10% and 90% points. Its count includes its share of the bonds, so a formally empty shell has one too.", "Energies are from the Fermi level, and states are counted down to −12 eV, or −17 for La 5d. A shell may have gaps between its marks, so its centre is a mean and needn't be a level. Weight in a distant band can pull a mark far out, and the centre too.", "Densities of states are of both spins, and are converged to about 5%, except beside narrow peaks and in dips. Those at the Fermi level are averaged over about 0.1 eV, so beside a steep edge they take in its tail.", "The rest of the states lies in shells that aren't named, such as most elements' outer s, or in no orbital, as between the atoms. Most metals' empty p shells aren't projected on, so their neighbours' counts and shares take in part of that weight.", "The d shell of La is wide enough to take in part of the neighbours' states, so its weight in the filled states and at the Fermi level can be too high.", "The f shell of La is empty in the free atom, so its count is mixed in from other states, and its weight in the filled states and at the Fermi level depends much on the projection."], "caution": "The crystal's structure or ground state is in some doubt; see the notes after the results.", "values": {"filled_shells": {"La 5d": {"electrons_per_atom": 2.0, "centre_eV": -2.58, "lower_mark_eV": -4.7, "upper_mark_eV": -0.6}, "La 4f": {"electrons_per_atom": 0.2, "centre_eV": -1.75, "lower_mark_eV": -4.0, "upper_mark_eV": -0.3}, "Rh 4d": {"electrons_per_atom": 8.2, "centre_eV": -2.56, "lower_mark_eV": -4.7, "upper_mark_eV": -0.6}}, "states_at_the_fermi_level_per_eV_per_atom": 1.16, "mean_states_per_eV_per_atom_in_ranges_from_the_fermi_level": {"−1.5 to 0 eV": 1.55, "−0.3 to 0 eV": 1.29, "0 to 0.3 eV": 1.01, "0 to 1.5 eV": 0.76}, "shares_at_the_fermi_level_percent": {"Rh 4d": 87, "La 5d": 4, "La 4f": 1, "the rest": 8}, "states_at_the_fermi_level_per_eV_per_atom_of_its_element": {"La 5d": 0.27, "La 4f": 0.077, "Rh 4d": 1.22}}, "structure": {"cell": {"a": 8.448, "b": 9.211, "c": 5.339}, "sites": [["La", "4e", 0, 0.25, 0.7209], ["Rh", "4c", 0.25, 0.25, 0.25], ["Rh", "8f", 0.2708, 0, 0], ["Rh", "8h", 0, 0.0832, 0.197]], "relaxed_in": "r²SCAN", "starting_structure": "a guess, made by putting other elements into another crystal's structure, and relaxing or resizing it with learned potentials"}, "ground_state": {"method": "r²SCAN", "program": "our DFT code", "energy_above_hull_meV_per_atom": 26, "magnetic_order": "none"}, "notes_on_the_results": {"notes": ["Within 1.5 eV of the Fermi level the density of states, per eV and atom and averaged over about 0.1 eV, is highest (2.06) at −0.80 eV. Within 1.5 eV of the Fermi level it is lowest (0.55) at +1.25 eV.", "The remaining notes are on the crystal's structure and ground state.", "Learned potentials relaxed some other structures of this formula and put them higher, and DFT didn't calculate them, so one may still be lower."]}, "run_times": {"this_property": ["Our DFT code, r²SCAN single point with density of states (12 atoms, 8×8×8 k-mesh, 14×14×14 k-mesh for the density of states): 86 s on 16 vCPUs (AMD EPYC)."]}}